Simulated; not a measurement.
{"series": "A film of HfO₂, 8 cation planes thick, at the polar bulk's lattice, between RuAl(110) electrodes", "what_changes": "the film's phase, on a face of the fluorite's cube", "about": "These values are gathered from the members' own records, and the series may have further members that aren't given here. A pair of members is compared in the methods that have both. The methods disagree on it if two put it in opposite orders, each by more than any stated margin, and it's otherwise too close to tell if one is within that margin. Signs are counted likewise. A percentage is null where the mean size is within the margin. Agreement between methods doesn't show that they're right.", "quantities": [{"quantity": "the mean of the two faces' electron barriers, with HSE06's band edges, in eV", "methods_and_checks": ["Each is a shorted, periodic stack at 0 K, relaxed in r²SCAN+rVV10 in VASP from one domain, with interfaces that the learned potential PET-MAD proposed. The other methods are single points on that structure. The electrodes are strained onto the film, by amounts and in cells that can differ between members. An alloy is one ordered arrangement. A stack with an electrode of pure Fe, Co or Ni has collinear spin, and any other has no spin, even if it's magnetic. A barrier is the distance from the Fermi level to the film's band edge, extrapolated to its outermost cations along the straight line of the electrostatic potential at its middle's atoms, whose slope is the field. In a polar (001) fluorite that line is fitted with a tail from each face, which falls to 31% a plane, so its field is the one that the middle would have without the faces' distortions. The values with HSE06's edges are r²SCAN+rVV10's, moved by HSE06's shift of the edge in the film's bulk, so for one bulk their changes are r²SCAN+rVV10's own. These ideal interfaces miss our marks against measured ones, which are rough, oxidised and full of defects. Our 52 barriers with HSE06's edges are a mean of 0.6 eV (28%) off, counting three that we couldn't calculate as wholly wrong, and their changes between electrodes 0.47 eV (94%), with 71% of signs right. In GaN the Fermi level always came out too near the valence band, by up to 1.2 eV. In our own tests, HSE06 in the whole stack differed from its edges alone by a mean of 0.15 eV, and by up to 0.7 (25%). An electrode twice as thick moved two stacks' barriers by up to 0.07 eV (3%), and Quantum ESPRESSO matched VASP's PBEsol barriers to a mean of 0.01 eV (under 1%). Faces of nearly the same energy can have very different barriers, and the search can miss a lower one. Between HfO₂, Hf₀.₅Zr₀.₅O₂ and ZrO₂ on one electrode, beyond the usual shift between those films, 30% of the barriers differed by over 0.25 eV (14% of their mean), and the worst by 2.5 eV, which can reverse the change on switching. So such a difference may come from the face that was found, and not from the film or electrode."], "members": [{"member": "monoclinic (P2₁/c)", "HSE06's edges on r²SCAN+rVV10's line-up": 1.95}, {"member": "polar (Pca2₁)", "HSE06's edges on r²SCAN+rVV10's line-up": 2.54}]}, {"quantity": "the mean of the two faces' electron barriers, in eV", "methods_and_checks": ["Each is a shorted, periodic stack at 0 K, relaxed in r²SCAN+rVV10 in VASP from one domain, with interfaces that the learned potential PET-MAD proposed. The other methods are single points on that structure. The electrodes are strained onto the film, by amounts and in cells that can differ between members. An alloy is one ordered arrangement. A stack with an electrode of pure Fe, Co or Ni has collinear spin, and any other has no spin, even if it's magnetic. A barrier is the distance from the Fermi level to the film's band edge, extrapolated to its outermost cations along the straight line of the electrostatic potential at its middle's atoms, whose slope is the field. In a polar (001) fluorite that line is fitted with a tail from each face, which falls to 31% a plane, so its field is the one that the middle would have without the faces' distortions. These ideal interfaces miss our marks against measured ones, which are rough, oxidised and full of defects. Our 52 barriers with HSE06's edges are a mean of 0.6 eV (28%) off, counting three that we couldn't calculate as wholly wrong, and their changes between electrodes 0.47 eV (94%), with 71% of signs right. In GaN the Fermi level always came out too near the valence band, by up to 1.2 eV. In our own tests, HSE06 in the whole stack differed from its edges alone by a mean of 0.15 eV, and by up to 0.7 (25%). An electrode twice as thick moved two stacks' barriers by up to 0.07 eV (3%), and Quantum ESPRESSO matched VASP's PBEsol barriers to a mean of 0.01 eV (under 1%). Faces of nearly the same energy can have very different barriers, and the search can miss a lower one. Between HfO₂, Hf₀.₅Zr₀.₅O₂ and ZrO₂ on one electrode, beyond the usual shift between those films, 30% of the barriers differed by over 0.25 eV (14% of their mean), and the worst by 2.5 eV, which can reverse the change on switching. So such a difference may come from the face that was found, and not from the film or electrode."], "members": [{"member": "monoclinic (P2₁/c)", "r²SCAN+rVV10": 1.55, "PBEsol": 1.29, "LDA": 1.2, "RPBE": 1.42, "TASK": 1.99}, {"member": "polar (Pca2₁)", "r²SCAN+rVV10": 2.12, "PBEsol": 1.84, "LDA": 1.75, "RPBE": 1.97, "TASK": 2.62}], "agreement": {"margin": 0.05, "all methods": {"on_each_member's_sign": {"agree": 2, "disagree": 0}, "on_each_pair's_order": {"agree": 1, "disagree": 0}}, "PBEsol against r²SCAN+rVV10": {"on_each_member's_sign": {"agree": 2, "disagree": 0}, "on_each_pair's_order": {"agree": 1, "disagree": 0}, "mean_difference": -0.27, "mean_absolute_difference_as_percent_of_the_mean_size": 14.7, "mean_absolute_difference_in_changes_between_members_as_percent_of_their_mean_size": 3.5}, "LDA against r²SCAN+rVV10": {"on_each_member's_sign": {"agree": 2, "disagree": 0}, "on_each_pair's_order": {"agree": 1, "disagree": 0}, "mean_difference": -0.36, "mean_absolute_difference_as_percent_of_the_mean_size": 19.6, "mean_absolute_difference_in_changes_between_members_as_percent_of_their_mean_size": 3.5}, "RPBE against r²SCAN+rVV10": {"on_each_member's_sign": {"agree": 2, "disagree": 0}, "on_each_pair's_order": {"agree": 1, "disagree": 0}, "mean_difference": -0.14, "mean_absolute_difference_as_percent_of_the_mean_size": 7.6, "mean_absolute_difference_in_changes_between_members_as_percent_of_their_mean_size": 3.5}, "TASK against r²SCAN+rVV10": {"on_each_member's_sign": {"agree": 2, "disagree": 0}, "on_each_pair's_order": {"agree": 1, "disagree": 0}, "mean_difference": 0.47, "mean_absolute_difference_as_percent_of_the_mean_size": 25.6, "mean_absolute_difference_in_changes_between_members_as_percent_of_their_mean_size": 10.5}}}]}